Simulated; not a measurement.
{"material": "I-43d Bi₄Ge₃O₁₂(100) on I-42d SiO₂(001)", "family": "junctions of semiconductors and insulators", "design": {"substrate": "SiO2 I-42d", "film": "Bi4Ge3O12", "fit": 1}, "method": "One abrupt interface between two stoichiometric slabs in vacuum, at 0 K, with the film strained to the substrate. Indices are on the axes of each space group's standard setting. Each crystal was relaxed beforehand in r²SCAN+rVV10 in VASP. The learned potential PET-MAD ranked its faces and endings, and with D3 chose the arrangement, and but for magnetic metals and some other magnets set the film's thinning and inner displacements and each slab's far face, which DFT holds as they are. r²SCAN+rVV10 in our DFT code (PAW, 480 eV, dipole correction) relaxed up to 6 Å on each side of the interface, and the same atoms of each slab alone, for up to three pairs of endings. The values are those of the pair with the highest work of separation less the cost of its two cuts, which is the potential's less what the bare slabs gain in DFT. That pair's bare substrate is then looked up in a table, made once beforehand, of the slabs that this library's calculations relaxed for the same cut of that face. The lowest in the same cell and on the same k-mesh is taken, unless one on another mesh, or in a smaller cell that tiles this one, is clearly lower. Any with more paired anions is passed over. The table's slab is run as it stands, in this cell and on this k-mesh, and here it's 0.43 J/m² lower than the search's own. So the work of separation, the substrate's bare levels and the dipole are that slab's. The field that carries the joined cell's band edges to the interface is still fitted with the search's own slab. That pair's bare film is then compared, by its shape, with a table, made once beforehand, of the substrates that this library's calculations relaxed for the same cut of its face. Here the most like of them lies clearly above the lowest in a cell that tiles this one, of those with no more paired anions. So the film is also started from that lowest slab, strained to fit, and relaxed and run in the same way as the search's. It ends 0.20 J/m² lower, so the work of separation, the film's bare levels and the dipole are that film's. The field that carries the film's band edges to the interface in the joined cell is still fitted with the search's own film. Band edges are those of the unstrained bulk crystals in HSE06, plus any spin–orbit shift, lined up by the atoms' potentials in each slab's middle, and followed to the interface along any field there. The spin–orbit shifts of Bi₄Ge₃O₁₂ are HSE06's own, on that build. They're how far the whole zone's edges move, against the mean potential, when the coupling is turned on.", "check_against_measurements": {"summary": "The valence offsets were compared with published measurements on 103 pairs, whatever face was measured, and the conduction offsets on 40, many of them derived from measured gaps. They were 0.91 and 0.93 eV off (root mean square). Half of the valence offsets were within 0.38 eV, but 19 missed by over 1 eV, and the worst by 3.9 eV. Sorted afterwards, those with a face that is said to be made neutral by a partly filled plane, or with a warning of a field, did no better than predicting no change, and those with a gap of over 6 eV were about 1.2 eV off. The work and the dipole are unchecked. About a fifth of the library was added after this comparison: most of its magnets, ordered alloys and semimetals, every crystal of over 24 atoms, and those with Pr, Nd or a noble gas.", "properties": {"valence offset": {"bar": "missed, with a mean error in a change of 0.92 eV, against a bar of 0.35 and 1.76 for predicting no change", "least_change_taken_as_resolved": "0.95 eV"}, "conduction offset": {"bar": "missed, with a mean error in a change of 0.70 eV, against a bar of 0.35 and 1.42 for predicting no change", "least_change_taken_as_resolved": "0.95 eV"}}}, "known_limit": "Our DFT code often warns that a k-mesh, which is shifted off Γ, lacks the crystal's symmetry. For 107 bulk crystals with that warning, the HSE06 gaps were within 0.1 eV of VASP's. Its effect on the slabs is untested.", "warnings": ["Only those faces of Bi₄Ge₃O₁₂ that have small cells were tried, so it may have one of lower energy.", "Nothing tests how far the two crystals would react in time, or whether this interface could be grown. Other faces, endings or oxygen contents can give very different values."], "caution": "Some of these results are doubtful; see the notes after them.", "substrate": {"formula": "SiO2", "space_group": "I-42d", "lattice_lengths_A": [4.886, 4.886, 7.298], "face": "(001)", "cells_in_the_ending": 1, "outer_planes_before_relaxing": "O, Si at 0.9 Å, O₂ at 1.8 Å, Si at 2.7 Å (the cut goes through a plane of O₂, and leaves it partly filled, with O)", "on_the_relaxed_bare_face": "each element's outermost atom lies at a depth of 0.0 Å for O and 1.1 Å for Si", "hse06_gap_eV": 7.83, "r2scan_rvv10_gap_without_spin_orbit_coupling_eV": 6.53, "spin_orbit_coupling_included": false, "bare_ionisation_energy_eV": null, "bare_electron_affinity_eV": null}, "film": {"formula": "Bi4Ge3O12", "space_group": "I-43d", "lattice_lengths_A": [10.468, 10.468, 10.468], "face": "(100)", "cells_in_the_ending": 1, "outer_planes_before_relaxing": "O, Ge at 1.3 Å, O₂ at 1.7 Å, Bi₂O₂ at 2.1 Å (the cut goes through a plane of GeO₄, and leaves it partly filled, with O)", "on_the_relaxed_bare_face": "each element's outermost atom lies at a depth of 0.0 Å for O, 0.5 Å for Bi and 0.9 Å for Ge", "note": "The lattice lengths are the unstrained crystal's, and the bare levels the strained film's.", "hse06_gap_eV": 4.44, "r2scan_rvv10_gap_without_spin_orbit_coupling_eV": 4.15, "spin_orbit_coupling_included": true, "bare_ionisation_energy_eV": 7.22, "bare_electron_affinity_eV": 2.78}, "fit": "1 cell of Bi₄Ge₃O₁₂(100) on 5 of SiO₂(001), in 119.3 Å² and 283 atoms; the film is strained by +4.4% and +4.4% in the plane and −1.9% along its normal", "values": {"valence_offset_eV": 1.28, "conduction_offset_eV": -2.1, "work_of_separation_J_per_m2": null, "shortest_distance_across_A": 1.6, "interface_dipole_eV": null, "alignment": "straddling (type I), with the lower conduction edge in Bi₄Ge₃O₁₂ and the higher valence edge in Bi₄Ge₃O₁₂"}, "standard_errors": {}, "definitions": {"valence_offset_eV": "The film's valence edge less the substrate's.", "conduction_offset_eV": "The film's conduction edge less the substrate's.", "work_of_separation_J_per_m2": "The energy to part the interface into two relaxed slabs, with the film still strained.", "shortest_distance_across_A": "The shortest distance between an atom of the substrate and one of the film.", "interface_dipole_eV": "How far joining raises the film's levels against the substrate's, from where a common vacuum level puts them."}, "search": ["SiO₂ ends, before relaxing and in one cell of its face, in O, Si at 0.9 Å, O₂ at 1.8 Å, Si at 2.7 Å (the cut goes through a plane of O₂, and leaves it partly filled, with O)", "Bi₄Ge₃O₁₂ ends, before relaxing and in one cell of its face, in O, Ge at 1.3 Å, O₂ at 1.7 Å, Bi₂O₂ at 2.1 Å (the cut goes through a plane of GeO₄, and leaves it partly filled, with O)"], "other_endings": [], "bonding": "shortest distance across 1.60 Å (O–Si, the film's atom first); contacts within 1.17 times their covalent radii and 0.7 Å of both atoms' shortest: O–Si 3.4 per nm² at 1.60–1.66 Å, Ge–O 0.8 per nm² at 1.91 Å, Bi–O 2.5 per nm² at 2.05–2.17 Å", "structure": {"cell_A": [[4.886, 9.771, 0.0], [-9.771, 4.886, 0.0], [0.0, 0.0, 50.4]], "symbols": "O Si O O Si O O Si O O Si O O Si O O Si O O Si O O Si O O Si O O Si O O Si O O Si O O Si O O Si O O Si O O Si O O Si O O Si O O Si O O Si O O Si O O Si O O Si O O Si O O Si O O Si O O Si O O Si O O Si O O Si O O Si O O Si O O Si O O Si O O Si O O Si O O Si O O Si O O Si O O Si O O Si O O Si O O Si O O Si O O Si O O Si O O Si O O Si O O Si O O Si O O Ge O O O O Bi Bi Ge O O O Bi Bi O O O O Ge Ge O O O O Bi Bi Ge O O O O Bi Bi O O O O Ge Ge O O O O Bi Bi Ge O O O O Bi Bi O O O O Ge Ge O O O O Bi Bi Ge O O O O Bi Bi O O O O Ge Ge O O O O Bi Bi Ge O O O O Bi Bi O O O O Ge Ge O O O O Bi Bi Ge O O O O Bi Bi O O O O Ge Ge O O O O Bi Bi Ge O O O Bi Bi O O O O Ge O", "substrate_atoms": 150, "positions_from_the_learned_potential_A": [[-2.71, 8.05, 6.56], [-2.2, 9.16, 7.44], [-0.68, 9.41, 7.86], [-3.1, 5.3, 8.3], [-4.55, 5.08, 8.98], [-0.26, 6.45, 9.6], [-4.33, 8.88, 10.16], [-4.83, 7.49, 10.79], [-3.69, 6.84, 11.72], [-1.26, 7.82, 11.66], [-2.44, 7.33, 12.63], [-2.97, 8.55, 13.54], [-1.92, 6.11, 13.54], [-2.44, 9.77, 14.45], [-1.22, 9.24, 15.36], [-3.66, 5.41, 15.36], [-4.89, 4.89, 16.27], [-0.53, 6.11, 17.19], [-4.36, 8.55, 17.19], [-4.89, 7.33, 18.1], [-3.71, 6.92, 19.1], [-1.25, 7.95, 18.92], [-2.36, 7.3, 19.89], [-2.64, 8.28, 21.14], [-1.76, 5.87, 20.37], [-2.52, 9.56, 22.11], [-1.25, 9.52, 23.1], [-3.76, 5.62, 21.94], [-4.79, 5.64, 23.18], [-5.18, 7.21, 23.42], [-2.71, 12.93, 6.56], [-7.09, 4.27, 7.44], [-5.57, 4.53, 7.86], [-3.1, 10.19, 8.3], [-4.55, 9.97, 8.98], [-0.26, 11.33, 9.6], [-4.33, 13.77, 10.16], [-4.83, 12.38, 10.79], [-3.69, 11.72, 11.72], [-1.26, 12.7, 11.66], [-2.44, 12.21, 12.63], [-2.97, 13.44, 13.54], [-1.92, 10.99, 13.54], [-7.33, 4.89, 14.45], [-6.11, 4.36, 15.36], [-3.66, 10.3, 15.36], [-4.89, 9.77, 16.27], [-0.53, 10.99, 17.19], [-4.36, 13.44, 17.19], [-4.89, 12.21, 18.1], [-3.68, 11.74, 19.06], [-1.15, 12.49, 19.21], [-2.47, 12.09, 20.09], [-2.83, 13.38, 21.0], [-2.35, 10.86, 21.14], [-7.28, 4.99, 21.69], [-6.16, 4.82, 22.83], [-3.83, 9.53, 23.09], [-5.16, 8.79, 23.67], [-9.0, 4.53, 24.72], [-7.59, 8.05, 6.56], [-7.09, 9.16, 7.44], [-5.57, 9.41, 7.86], [-7.98, 5.3, 8.3], [-9.44, 5.08, 8.98], [-5.14, 6.45, 9.6], [0.55, 4.0, 10.16], [0.06, 2.61, 10.79], [-8.57, 6.84, 11.72], [-6.14, 7.82, 11.66], [-7.33, 7.33, 12.63], [-7.86, 8.55, 13.54], [-6.8, 6.11, 13.54], [2.44, 4.89, 14.45], [-6.11, 9.24, 15.36], [-8.55, 5.41, 15.36], [0.0, 0.0, 16.27], [-5.41, 6.11, 17.19], [0.53, 3.66, 17.19], [0.0, 2.44, 18.1], [-8.56, 6.8, 19.01], [-6.15, 7.92, 18.9], [-7.28, 7.3, 19.85], [-7.69, 8.43, 20.91], [-6.67, 6.0, 20.58], [2.41, 4.93, 21.65], [-6.43, 9.52, 22.96], [-8.59, 5.69, 22.34], [0.11, 0.52, 23.51], [0.36, 4.19, 24.15], [2.18, 8.05, 6.56], [2.69, 9.16, 7.44], [4.2, 9.41, 7.86], [1.79, 5.3, 8.3], [0.33, 5.08, 8.98], [-5.14, 11.33, 9.6], [0.55, 8.88, 10.16], [0.06, 7.49, 10.79], [1.2, 6.84, 11.72], [3.63, 7.82, 11.66], [2.44, 7.33, 12.63], [1.92, 8.55, 13.54], [2.97, 6.11, 13.54], [2.44, 9.77, 14.45], [3.66, 9.24, 15.36], [1.22, 5.41, 15.36], [-0.0, 4.89, 16.27], [-5.41, 10.99, 17.19], [0.53, 8.55, 17.19], [0.0, 7.33, 18.1], [1.19, 6.88, 19.09], [3.65, 7.89, 18.98], [2.48, 7.34, 19.96], [2.06, 8.49, 21.03], [-6.67, 10.92, 20.71], [2.46, 9.83, 21.84], [3.72, 9.47, 22.83], [0.99, 5.56, 22.08], [-0.27, 5.01, 22.93], [0.86, 8.64, 24.53], [-2.71, 3.16, 6.56], [-2.2, 4.27, 7.44], [-0.68, 4.53, 7.86], [1.79, 10.19, 8.3], [0.33, 9.97, 8.98], [-0.26, 1.56, 9.6], [-4.33, 4.0, 10.16], [-4.83, 2.61, 10.79], [-3.69, 1.95, 11.72], [-1.26, 2.93, 11.66], [-2.44, 2.44, 12.63], [-2.97, 3.66, 13.54], [-1.92, 1.22, 13.54], [-2.44, 4.89, 14.45], [-1.22, 4.36, 15.36], [1.22, 10.3, 15.36], [-0.0, 9.77, 16.27], [-0.53, 1.22, 17.19], [-4.36, 3.66, 17.19], [-0.0, 12.21, 18.1], [1.3, 11.52, 18.79], [-1.22, 2.96, 19.01], [-2.48, 2.33, 19.79], [-3.24, 3.57, 20.5], [-1.95, 1.2, 20.8], [-2.56, 4.8, 21.27], [-1.39, 4.13, 22.17], [1.21, 10.43, 22.69], [0.14, 9.9, 23.83], [-4.07, 4.89, 24.38], [1.52, 10.25, 43.84], [1.66, 10.38, 42.23], [-1.48, 10.39, 41.4], [-4.23, 8.63, 41.64], [1.93, 6.68, 40.27], [2.36, 9.22, 41.12], [-0.04, 7.41, 40.95], [-5.85, 12.54, 41.16], [-3.0, 9.59, 40.87], [1.17, 11.63, 41.12], [-4.45, 14.15, 41.05], [-0.84, 5.5, 40.72], [-0.78, 12.09, 40.33], [-4.99, 6.91, 40.23], [-6.76, 5.59, 40.46], [-3.77, 5.09, 40.32], [-2.17, 8.24, 40.01], [-3.83, 11.0, 40.17], [-2.15, 5.03, 39.66], [-8.32, 5.08, 39.84], [0.19, 7.75, 38.88], [3.84, 7.69, 39.03], [-1.52, 3.5, 39.02], [0.54, 1.51, 39.04], [1.07, 3.62, 38.82], [-2.08, 1.36, 38.85], [2.01, 7.38, 38.54], [-2.28, 6.08, 38.24], [-3.12, 13.6, 38.57], [-4.16, 2.12, 38.48], [-6.67, 7.77, 38.44], [-4.05, 11.66, 38.13], [-1.82, 8.18, 37.88], [-1.73, 11.11, 38.23], [-4.08, 8.55, 38.08], [1.98, 5.89, 37.59], [2.08, 8.93, 37.58], [-5.47, 8.02, 37.17], [-0.44, 11.72, 37.17], [0.77, 3.39, 36.75], [-1.79, 1.67, 36.74], [-5.64, 3.53, 36.46], [-5.15, 6.42, 36.46], [-7.39, 4.86, 36.3], [-3.41, 5.09, 36.29], [-0.51, 2.53, 35.89], [-5.9, 9.15, 35.91], [-0.01, 10.57, 35.91], [-2.25, 6.91, 35.87], [-3.66, 12.81, 35.86], [2.05, 5.43, 35.48], [1.82, 9.41, 35.48], [0.49, 7.66, 35.3], [3.38, 7.17, 35.31], [0.34, 1.25, 35.03], [-1.37, 3.81, 35.03], [-4.79, 12.3, 34.6], [-1.12, 7.43, 34.6], [-6.93, 4.95, 34.19], [-3.86, 5.0, 34.19], [-4.05, 10.86, 33.89], [-1.86, 8.87, 33.89], [-1.29, 10.97, 33.72], [-4.62, 8.74, 33.72], [-5.4, 4.98, 33.32], [-5.0, 13.5, 33.33], [-0.92, 6.22, 33.33], [-6.64, 9.46, 33.3], [0.73, 10.26, 33.3], [-1.62, 4.19, 32.92], [-9.17, 5.76, 32.92], [0.49, 3.63, 32.74], [-1.5, 1.44, 32.74], [-5.37, 3.44, 32.45], [-5.43, 6.51, 32.45], [1.94, 10.47, 32.03], [1.92, 4.37, 32.04], [-1.67, 10.71, 31.61], [-4.24, 9.0, 31.61], [1.69, 5.97, 31.33], [2.18, 8.86, 31.33], [-0.06, 7.3, 31.16], [-5.85, 12.42, 31.16], [-2.95, 9.86, 30.75], [-3.46, 1.83, 30.78], [-7.33, 8.13, 30.78], [-4.69, 14.24, 30.73], [-1.22, 5.48, 30.72], [-5.28, 2.99, 30.35], [-5.51, 6.97, 30.34], [-6.84, 5.22, 30.17], [-3.95, 4.73, 30.17], [-2.05, 8.64, 29.88], [-3.76, 11.12, 29.81], [-2.35, 5.02, 29.5], [-8.46, 4.97, 29.47], [0.43, 7.37, 29.09], [3.54, 7.52, 29.08], [-1.68, 3.63, 28.69], [0.74, 1.49, 28.64], [1.19, 3.69, 28.51], [-2.26, 1.58, 28.33], [1.98, 7.41, 28.26], [-2.7, 6.3, 28.38], [-3.42, 13.58, 28.09], [-4.3, 2.2, 27.67], [-6.5, 8.16, 28.12], [-4.12, 11.35, 27.74], [-1.8, 8.16, 27.75], [-2.03, 10.86, 27.21], [-3.95, 8.89, 27.61], [2.2, 5.75, 27.64], [1.86, 8.95, 27.39], [-5.31, 8.09, 26.83], [-0.71, 11.76, 26.48], [0.99, 3.26, 26.4], [-1.45, 1.87, 26.45], [-6.1, 3.65, 26.14], [-5.47, 6.41, 26.42], [-7.65, 5.12, 26.32], [-3.84, 4.95, 26.42], [-0.5, 3.04, 25.42], [-5.45, 9.04, 25.3], [-0.12, 11.06, 24.97], [-2.7, 6.91, 25.85], [2.01, 5.63, 25.48], [2.74, 9.17, 25.43], [0.12, 6.54, 26.19], [3.4, 7.24, 25.67], [-0.54, 1.86, 24.08], [-1.67, 4.42, 25.64], [-1.27, 6.14, 25.23], [-1.04, 6.33, 23.52]], "relaxed_positions_A": [[-2.71, 8.05, 6.56], [-2.2, 9.16, 7.44], [-0.68, 9.41, 7.86], [-3.1, 5.3, 8.3], [-4.55, 5.08, 8.98], [-0.26, 6.45, 9.6], [-4.33, 8.88, 10.16], [-4.83, 7.49, 10.79], [-3.69, 6.84, 11.72], [-1.26, 7.82, 11.66], [-2.44, 7.33, 12.63], [-2.97, 8.55, 13.54], [-1.92, 6.11, 13.54], [-2.44, 9.77, 14.45], [-1.22, 9.24, 15.36], [-3.66, 5.41, 15.36], [-4.89, 4.89, 16.27], [-0.53, 6.11, 17.19], [-4.36, 8.55, 17.19], [-4.89, 7.33, 18.1], [-3.71, 6.92, 19.11], [-1.25, 7.94, 18.92], [-2.35, 7.29, 19.9], [-2.63, 8.27, 21.14], [-1.76, 5.87, 20.37], [-2.52, 9.56, 22.11], [-1.25, 9.52, 23.1], [-3.76, 5.62, 21.94], [-4.78, 5.64, 23.19], [-5.17, 7.21, 23.42], [-2.71, 12.93, 6.56], [-7.09, 4.27, 7.44], [-5.57, 4.53, 7.86], [-3.1, 10.19, 8.3], [-4.55, 9.97, 8.98], [-0.26, 11.33, 9.6], [-4.33, 13.77, 10.16], [-4.83, 12.38, 10.79], [-3.69, 11.72, 11.72], [-1.26, 12.7, 11.66], [-2.44, 12.21, 12.63], [-2.97, 13.44, 13.54], [-1.92, 10.99, 13.54], [-7.33, 4.89, 14.45], [-6.11, 4.36, 15.36], [-3.66, 10.3, 15.36], [-4.89, 9.77, 16.27], [-0.53, 10.99, 17.19], [-4.36, 13.44, 17.19], [-4.89, 12.21, 18.1], [-3.68, 11.74, 19.07], [-1.15, 12.49, 19.22], [-2.47, 12.09, 20.09], [-2.83, 13.37, 21.01], [-2.35, 10.85, 21.13], [-7.28, 4.99, 21.69], [-6.15, 4.82, 22.84], [-3.83, 9.53, 23.08], [-5.16, 8.79, 23.67], [-9.01, 4.52, 24.73], [-7.59, 8.05, 6.56], [-7.09, 9.16, 7.44], [-5.57, 9.41, 7.86], [-7.98, 5.3, 8.3], [-9.44, 5.08, 8.98], [-5.14, 6.45, 9.6], [0.55, 4.0, 10.16], [0.06, 2.61, 10.79], [-8.57, 6.84, 11.72], [-6.14, 7.82, 11.66], [-7.33, 7.33, 12.63], [-7.86, 8.55, 13.54], [-6.8, 6.11, 13.54], [2.44, 4.89, 14.45], [-6.11, 9.24, 15.36], [-8.55, 5.41, 15.36], [0.0, 0.0, 16.27], [-5.41, 6.11, 17.19], [0.53, 3.66, 17.19], [0.0, 2.44, 18.1], [-8.56, 6.8, 19.02], [-6.15, 7.92, 18.9], [-7.28, 7.29, 19.85], [-7.69, 8.43, 20.91], [-6.67, 6.0, 20.59], [2.41, 4.92, 21.65], [-6.43, 9.51, 22.96], [-8.59, 5.68, 22.34], [0.1, 0.51, 23.51], [0.36, 4.19, 24.15], [2.18, 8.05, 6.56], [2.69, 9.16, 7.44], [4.2, 9.41, 7.86], [1.79, 5.3, 8.3], [0.33, 5.08, 8.98], [-5.14, 11.33, 9.6], [0.55, 8.88, 10.16], [0.06, 7.49, 10.79], [1.2, 6.84, 11.72], [3.63, 7.82, 11.66], [2.44, 7.33, 12.63], [1.92, 8.55, 13.54], [2.97, 6.11, 13.54], [2.44, 9.77, 14.45], [3.66, 9.24, 15.36], [1.22, 5.41, 15.36], [0.0, 4.89, 16.27], [-5.41, 10.99, 17.19], [0.53, 8.55, 17.19], [0.0, 7.33, 18.1], [1.19, 6.88, 19.09], [3.65, 7.89, 18.98], [2.48, 7.34, 19.96], [2.06, 8.48, 21.03], [-6.67, 10.92, 20.71], [2.46, 9.83, 21.84], [3.72, 9.46, 22.83], [0.99, 5.56, 22.08], [-0.27, 5.01, 22.93], [0.86, 8.64, 24.53], [-2.71, 3.16, 6.56], [-2.2, 4.27, 7.44], [-0.68, 4.53, 7.86], [1.79, 10.19, 8.3], [0.33, 9.97, 8.98], [-0.26, 1.56, 9.6], [-4.33, 4.0, 10.16], [-4.83, 2.61, 10.79], [-3.69, 1.95, 11.72], [-1.26, 2.93, 11.66], [-2.44, 2.44, 12.63], [-2.97, 3.66, 13.54], [-1.92, 1.22, 13.54], [-2.44, 4.89, 14.45], [-1.22, 4.36, 15.36], [1.22, 10.3, 15.36], [0.0, 9.77, 16.27], [-0.53, 1.22, 17.19], [-4.36, 3.66, 17.19], [0.0, 12.21, 18.1], [1.3, 11.52, 18.79], [-1.22, 2.96, 19.01], [-2.48, 2.33, 19.79], [-3.24, 3.56, 20.5], [-1.95, 1.2, 20.8], [-2.56, 4.79, 21.27], [-1.39, 4.13, 22.17], [1.2, 10.43, 22.69], [0.14, 9.9, 23.83], [-4.07, 4.88, 24.38], [1.51, 10.25, 43.83], [1.65, 10.38, 42.21], [-1.48, 10.39, 41.38], [-4.23, 8.63, 41.62], [1.92, 6.68, 40.26], [2.35, 9.23, 41.11], [-0.04, 7.42, 40.93], [-5.85, 12.54, 41.14], [-3.0, 9.59, 40.86], [1.16, 11.63, 41.1], [-4.45, 14.15, 41.04], [-0.84, 5.5, 40.7], [-0.78, 12.1, 40.31], [-4.99, 6.91, 40.21], [-6.76, 5.59, 40.44], [-3.78, 5.09, 40.31], [-2.17, 8.24, 39.99], [-3.83, 11.01, 40.15], [-2.15, 5.03, 39.65], [-8.32, 5.08, 39.82], [0.18, 7.75, 38.86], [3.84, 7.7, 39.01], [-1.53, 3.5, 39.01], [0.53, 1.51, 39.03], [1.06, 3.62, 38.8], [-2.08, 1.36, 38.84], [2.0, 7.38, 38.53], [-2.28, 6.08, 38.22], [-3.13, 13.6, 38.56], [-4.16, 2.12, 38.47], [-6.67, 7.77, 38.42], [-4.05, 11.66, 38.11], [-1.82, 8.18, 37.86], [-1.74, 11.11, 38.21], [-4.08, 8.55, 38.07], [1.98, 5.89, 37.57], [2.08, 8.93, 37.56], [-5.47, 8.02, 37.16], [-0.45, 11.72, 37.16], [0.77, 3.39, 36.73], [-1.8, 1.67, 36.73], [-5.65, 3.53, 36.45], [-5.15, 6.42, 36.45], [-7.39, 4.86, 36.28], [-3.41, 5.09, 36.28], [-0.51, 2.53, 35.87], [-5.91, 9.16, 35.89], [-0.01, 10.57, 35.9], [-2.25, 6.91, 35.85], [-3.66, 12.81, 35.84], [2.04, 5.43, 35.47], [1.81, 9.41, 35.46], [0.48, 7.66, 35.29], [3.38, 7.17, 35.29], [0.34, 1.25, 35.01], [-1.37, 3.81, 35.01], [-4.79, 12.3, 34.59], [-1.13, 7.43, 34.59], [-6.93, 4.95, 34.18], [-3.86, 5.0, 34.17], [-4.05, 10.86, 33.88], [-1.86, 8.87, 33.88], [-1.3, 10.97, 33.7], [-4.62, 8.75, 33.7], [-5.4, 4.98, 33.3], [-5.0, 13.5, 33.32], [-0.92, 6.22, 33.32], [-6.64, 9.46, 33.29], [0.73, 10.27, 33.29], [-1.63, 4.19, 32.91], [-9.17, 5.76, 32.9], [0.48, 3.63, 32.73], [-1.51, 1.44, 32.73], [-5.38, 3.44, 32.43], [-5.43, 6.51, 32.44], [1.94, 10.47, 32.02], [1.92, 4.37, 32.02], [-1.68, 10.72, 31.6], [-4.24, 9.0, 31.59], [1.68, 5.98, 31.32], [2.18, 8.87, 31.32], [-0.07, 7.3, 31.15], [-5.85, 12.42, 31.15], [-2.96, 9.86, 30.74], [-3.47, 1.83, 30.76], [-7.34, 8.13, 30.76], [-4.69, 14.24, 30.72], [-1.22, 5.48, 30.71], [-5.29, 2.99, 30.33], [-5.52, 6.97, 30.33], [-6.85, 5.22, 30.15], [-3.95, 4.73, 30.16], [-2.05, 8.64, 29.87], [-3.75, 11.13, 29.79], [-2.36, 5.02, 29.48], [-8.46, 4.97, 29.46], [0.41, 7.35, 29.08], [3.53, 7.54, 29.07], [-1.69, 3.63, 28.68], [0.74, 1.5, 28.63], [1.19, 3.69, 28.5], [-2.27, 1.59, 28.33], [1.97, 7.41, 28.25], [-2.7, 6.31, 28.37], [-3.43, 13.58, 28.07], [-4.3, 2.2, 27.68], [-6.51, 8.17, 28.11], [-4.12, 11.35, 27.72], [-1.8, 8.16, 27.74], [-2.03, 10.87, 27.21], [-3.94, 8.89, 27.62], [2.21, 5.75, 27.63], [1.83, 8.94, 27.39], [-5.31, 8.1, 26.83], [-0.71, 11.76, 26.48], [0.99, 3.25, 26.4], [-1.46, 1.87, 26.44], [-6.11, 3.65, 26.14], [-5.46, 6.42, 26.43], [-7.66, 5.13, 26.32], [-3.84, 4.95, 26.42], [-0.5, 3.04, 25.42], [-5.43, 9.05, 25.29], [-0.12, 11.06, 24.98], [-2.7, 6.91, 25.84], [2.01, 5.63, 25.49], [2.72, 9.18, 25.44], [0.13, 6.53, 26.18], [3.4, 7.25, 25.67], [-0.54, 1.86, 24.08], [-1.67, 4.42, 25.65], [-1.26, 6.13, 25.23], [-1.04, 6.33, 23.51]], "largest_force_eV_per_A": 0.015}, "notes_on_the_results": {"warnings": ["Alone, the slab of SiO₂ has states deep in its gap, as a face that isn't fully reconstructed does. Its bare levels, the dipole and the work may therefore be far from a real surface's, and so may the line-up where the crystals hardly bond.", "Bi₄Ge₃O₁₂'s bare levels, and so the dipole, are those of its partly filled plane, and may be far from a real surface's. So may the line-up, where the crystals hardly bond.", "The joined cell has rearranged, moving an atom of O in SiO₂ by 1.9 Å and an atom of O in Bi₄Ge₃O₁₂ by 1.7 Å, and another search could end elsewhere.", "Alone, the slab of SiO₂ has rearranged, moving an atom of O by 2.8 Å. Its bare levels are that slab's, and the work is measured against it.", "Alone, the slab of Bi₄Ge₃O₁₂ has rearranged, moving an atom of O by 3.2 Å. Its bare levels are that slab's, and the work is measured against it.", "In the joined cell, through much of the slab of Bi₄Ge₃O₁₂, some distances between neighbours have changed by about 0.6 Å beyond any strain, so it may no longer have the structure that is named.", "The joined cell is the search's own, and wasn't started again from the lower bare slabs, so it may not be the lowest. A lower one would have a higher work, and could have another line-up and dipole.", "The comparison with measurements had each search's own bare slabs and joined cell, so it doesn't test a work that is found this way.", "The comparison with measurements had no search of the whole zone, and took every spin–orbit shift from r²SCAN, so it doesn't test how the edges of Bi₄Ge₃O₁₂ are found here."], "why_null": "Values of bare_ionisation_energy_eV, bare_electron_affinity_eV, work_of_separation_J_per_m2 and interface_dipole_eV that aren't known to be sound are left out."}, "run_times": ["structure search with the learned potential PET-MAD and D3 (283 atoms): 1,159 s on 16 vCPUs (Intel Xeon).", "r²SCAN+rVV10 potentials and edges of a bulk crystal in our DFT code, 2 runs (6 to 38 atoms): 6 to 28 s each on 16 vCPUs (AMD EPYC).", "HSE06 band edges of a bulk crystal in our DFT code (6 atoms): 8 s on 16 vCPUs (AMD EPYC).", "HSE06 band edges of a bulk crystal in our DFT code (38 atoms): 45 s on 60 vCPUs (AMD EPYC).", "r²SCAN+rVV10 relaxation of a slab in our DFT code, 3 runs (133 to 283 atoms): 108 to 404 s each on 16 vCPUs (AMD EPYC).", "r²SCAN+rVV10 single point of a slab in our DFT code, 3 runs (133 to 283 atoms): 50 to 163 s each on 16 vCPUs (AMD EPYC, Intel Xeon).", "r²SCAN+rVV10 single point of the table's slab in our DFT code (150 atoms): 81 s on 16 vCPUs (Intel Xeon).", "r²SCAN+rVV10 relaxation of the film that starts from the table's slab in our DFT code (133 atoms): 260 s on 16 vCPUs (Intel Xeon).", "r²SCAN+rVV10 single point of the film that starts from the table's slab in our DFT code (133 atoms): 296 s on 16 vCPUs (Intel Xeon).", "HSE06 band edges of SiO₂, at listed points and over the zone, in our DFT code (6 atoms): 9 s on 16 vCPUs (AMD EPYC).", "HSE06 band edges of Bi₄Ge₃O₁₂, at listed points and over the zone, in our DFT code (38 atoms): 43 s on 16 vCPUs (AMD EPYC).", "HSE06 band edges of Bi₄Ge₃O₁₂ over the zone, without and with spin–orbit coupling, each started from r²SCAN, in our DFT code (38 atoms): 4,048 s on 16 vCPUs (Intel Xeon)."]}